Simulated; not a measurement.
{"subject": "Segregation of F to the Σ3 (111)[1-10] symmetric tilt boundary of Rh (fcc)", "series": ["Guests at the Σ3 (111)[1-10] symmetric tilt boundary of Rh (fcc), in which the guest changes", "F at the grain boundaries of Rh (fcc), in which the boundary changes", "F at the Σ3 (111)[1-10] symmetric tilt boundary of fcc metals, in which the host changes"], "method": "Plane-wave PAW r²SCAN, at a cutoff of 570 eV, with no spin–orbit coupling, zero-point energy or entropy. The periodic cell has 144 sites and one guest for every 0.75 nm² of the boundary, 9.3 Å from its images. Its size is fixed, and its second boundary, whose atoms are held, is 13.2 Å away. The learned potential PET-MAD proposed forms at the boundary from 33 starts. r²SCAN relaxed 8 of those forms, mostly the likeliest to be lowest. The perfect crystal, in a cell of 108 sites, was searched likewise. The starts had the guest both on sites and in holes, and an atom that it replaces goes to the perfect crystal. A guest beside a vacancy wasn't tried, and a large one may lie lower there. Relaxations ran to 0.015 eV/Å, looser than the program's default, on 6 k-points with a Gaussian smearing of 0.25 eV. Each energy is a single point on 30 k-points, at a smearing of 0.15 eV, with a search for lower electronic states, extrapolated to no smearing. In those the program solves a few k-points and interpolates to the rest, which isn't its default, and the search's trials take a coarser mesh. The other cells' meshes are about as dense. The other methods are such single points on r²SCAN's lowest structures, scaled to their own volume of Rh: PBEsol (510 eV, lengths × 0.9943) and RPBE (510 eV, lengths × 1.0142). Neighbours are an element's atoms up to 1.25 times as far as its nearest. A segregation energy is a form's energy less that of the guest's lowest form in the perfect crystal, so a negative one means that the boundary binds it. Whether the guest would dissolve or precipitate isn't tested.", "known_errors": "In our tests on 14 cases in metals, twice the area moved the lowest segregation energy by 0.04 eV on average (6% of the mean size, and at most 0.20 eV), and the change in the work of separation by 0.05 eV on average (5% of the mean size, and at most 0.39 eV). Harder searches on other potentials found a form over 0.05 eV lower, in the bulk or at the boundary, in none of 40 random cases, and on the faces in 1 of 40.", "lab_check": "This sort missed its lab check, of segregation energies in metals. Differences between guests' enthalpies in one metal were off by 0.43 eV, or 139% of their measured size. The median of three of our higher-energy boundaries stood for a polycrystal. Ours is the lowest site's energy at 0 K, while a measurement is made hot, and averages over many sites.", "clean_boundary": {"method": "r²SCAN", "crystal": "fcc", "sigma": 3, "disorientation_deg": 60.0, "energy_J_m2": 0.133, "excess_volume_A": 0.0, "work_of_separation_J_m2": 4.39, "roomiest_hole_radius_A": 1.9, "roomiest_hole_radius_in_the_bulk_A": 1.9, "repeat_in_coincidence_cells": 1, "found_by": "A search of 3,485 trials on interatomic potentials, ranked by the learned PET-MAD, varied the grains' slide, the boundary's number of atoms and its repeat, at the crystal's composition. r²SCAN relaxed the lowest candidates, and this is the lowest of those that ended soundly, or the simplest that ties with it."}, "in_the_perfect_crystal": [{"form": "in place of Rh", "r²SCAN": {"site_without_the_guest": {"neighbours": "12 Rh at a mean 2.69 Å", "Voronoi_volume_A3": 13.7}, "guest_off_that_site_A": 0.56, "guest_to_neighbours_A": {"Rh": [2.29, 2.31, 2.31, 2.75, 2.75, 2.76, 2.76, 2.77, 2.77]}, "guest_Voronoi_volume_A3": 13.7, "largest_move_of_the_host_A": 0.06, "guest_Bader_charge_e": -0.68}}, {"form": "interstitial", "r²SCAN": {"nearest_site_of_the_clean_cell_A": 1.64, "guest_to_neighbours_A": {"Rh": [1.99, 1.99, 1.99, 1.99]}, "guest_Voronoi_volume_A3": 11.0, "largest_move_of_the_host_A": 0.34, "guest_Bader_charge_e": -0.65, "above_the_lowest_eV": 1.42}}], "at_the_boundary": [{"form": "in place of Rh, on the plane", "such_places_per_nm2": 15.99, "r²SCAN": {"site_without_the_guest": {"neighbours": "12 Rh at a mean 2.69 Å", "Voronoi_volume_A3": 13.8}, "guest_off_that_site_A": 0.53, "guest_to_neighbours_A": {"Rh": [2.31, 2.32, 2.33, 2.75, 2.75, 2.75, 2.75, 2.76, 2.76]}, "guest_Voronoi_volume_A3": 13.7, "largest_move_of_the_host_A": 0.05, "guest_Bader_charge_e": -0.69, "segregation_energy_eV": -0.17}}, {"form": "in place of Rh, 2.2 Å from the plane", "such_places_per_nm2": 31.98, "r²SCAN": {"site_without_the_guest": {"neighbours": "12 Rh at a mean 2.69 Å", "Voronoi_volume_A3": 13.7}, "guest_off_that_site_A": 0.55, "guest_to_neighbours_A": {"Rh": [2.3, 2.3, 2.32, 2.74, 2.74, 2.75, 2.75, 2.76, 2.76]}, "guest_Voronoi_volume_A3": 13.6, "largest_move_of_the_host_A": 0.06, "guest_Bader_charge_e": -0.68, "segregation_energy_eV": -0.11}}, {"form": "interstitial, 1.6 Å from the plane", "such_places_per_nm2": 31.98, "r²SCAN": {"nearest_site_of_the_clean_cell_A": 1.63, "guest_to_neighbours_A": {"Rh": [1.99, 1.99, 1.99, 2.0]}, "guest_Voronoi_volume_A3": 11.1, "largest_move_of_the_host_A": 0.37, "guest_Bader_charge_e": -0.65, "segregation_energy_eV": 1.31}}, {"form": "interstitial, 2.8 Å from the plane", "such_places_per_nm2": 31.98, "r²SCAN": {"nearest_site_of_the_clean_cell_A": 1.64, "guest_to_neighbours_A": {"Rh": [1.99, 1.99, 1.99, 2.0]}, "guest_Voronoi_volume_A3": 11.1, "largest_move_of_the_host_A": 0.36, "guest_Bader_charge_e": -0.65, "segregation_energy_eV": 1.39}}, {"form": "interstitial, 3.8 Å from the plane", "such_places_per_nm2": 31.98, "r²SCAN": {"nearest_site_of_the_clean_cell_A": 1.58, "guest_to_neighbours_A": {"Rh": [1.99, 2.0, 2.0, 2.0]}, "guest_Voronoi_volume_A3": 11.1, "largest_move_of_the_host_A": 0.41, "guest_Bader_charge_e": -0.65, "segregation_energy_eV": 1.4}}, {"form": "interstitial, 0.6 Å from the plane", "such_places_per_nm2": 31.98, "r²SCAN": {"nearest_site_of_the_clean_cell_A": 1.67, "guest_to_neighbours_A": {"Rh": [2.01, 2.01, 2.01, 2.37, 2.37, 2.37]}, "guest_Voronoi_volume_A3": 10.3, "largest_move_of_the_host_A": 0.34, "guest_Bader_charge_e": -0.69, "segregation_energy_eV": 1.74}}], "lowest_form": {"segregation_energy_eV": {"r²SCAN": -0.17, "PBEsol": -0.18, "RPBE": -0.16}, "agreement": "The methods agree on the sign. In r²SCAN, PBEsol and RPBE the boundary binds the guest. They span 0.02 eV, or 11% of the largest."}, "cohesion": {"method": "The cell is parted at the weakest cut that was found for the clean boundary (others may be as weak) by 13 Å of vacuum, with a dipole correction, and relaxed. The change in the work of separation is the guest's energy on the faces less that in its lowest form at the boundary (Rice and Wang's measure), so a positive one strengthens it and a negative one embrittles it. This is ideal brittle parting, with no plasticity, and it matters only as far as the guest gathers there. r²SCAN relaxed 3 of the potential's forms on the faces.", "lab_check": "This sort passed its lab check, of the sign of a guest's effect on cohesion in metals. Most of those measurements are loose, and the size of the change is unchecked.", "doubts": ["Some of these results are doubtful; see the notes after them."], "with_the_guest_in_its_lowest_form_on_or_just_under_either_face": {"form": "added, 1.6 Å beyond the outermost plane of a face", "r²SCAN": {"guest_to_neighbours_A": {"Rh": [2.22, 2.23, 2.23]}, "largest_move_of_the_host_A": 0.04, "guest_Bader_charge_e": -0.64, "change_in_work_function_eV": 0.24, "segregation_energy_eV": -3.72}, "change_in_work_of_separation_eV_per_guest": {"r²SCAN": -3.54, "PBEsol": -3.77, "RPBE": -3.45}, "at_this_coverage": {"r²SCAN": {"J_m2": -0.76, "percent_of_the_clean_work": -17.2}}, "agreement": "The methods agree on the sign. In r²SCAN, PBEsol and RPBE it lowers the work of separation of the boundary. They span 0.32 eV, or 8% of the largest."}, "with_the_guest_left_where_that_cut_finds_it": {"form": "1.4 Å beyond the outermost plane of a face, with one Rh site left empty 2.2 Å away", "r²SCAN": {"site_without_the_guest": {"neighbours": "9 Rh at a mean 2.68 Å"}, "guest_off_that_site_A": 2.24, "guest_to_neighbours_A": {"Rh": [2.09, 2.09]}, "largest_move_of_the_host_A": 0.06, "guest_Bader_charge_e": -0.64, "change_in_work_function_eV": 0.2, "segregation_energy_eV": -2.75}, "change_in_work_of_separation_eV_per_guest": {"r²SCAN": -2.57, "PBEsol": -2.68, "RPBE": -2.64}, "at_this_coverage": {"r²SCAN": {"J_m2": -0.55, "percent_of_the_clean_work": -12.5}}, "agreement": "The methods agree on the sign. In r²SCAN, PBEsol and RPBE it lowers the work of this parting, which isn't the easiest. They span 0.11 eV, or 4% of the largest."}, "notes_on_the_results": {"doubts": ["In r²SCAN, on the faces, the cell without the guest is magnetic, which may be an artefact."]}}, "structure": {"about": "The lowest form at the boundary, relaxed in r²SCAN, in Å, from the guest outwards. The boundary is normal to z.", "cell": [[8.062, 4.655, 0.0], [-8.062, 4.655, 0.0], [0.0, 0.0, 26.337]], "atoms": "F 0.00 0.00 0.00; Rh 0.00 -1.58 -1.69; Rh -1.38 0.80 -1.69; Rh 1.38 0.81 -1.69; Rh 1.35 -2.33 0.55; Rh -1.35 -2.33 0.55; Rh -2.70 0.01 0.55; Rh 2.70 0.01 0.55; Rh -1.35 2.34 0.54; Rh 1.35 2.34 0.55; Rh 0.00 -1.53 2.71; Rh 1.33 0.77 2.70; Rh -1.33 0.77 2.71; Rh -2.67 -1.54 -1.65; Rh 2.68 -1.54 -1.65; Rh 0.00 3.10 -1.65; Rh -2.67 -1.53 2.72; Rh 2.67 -1.53 2.72; Rh 0.00 3.09 2.72; Rh -1.34 -0.77 -3.86; Rh 1.35 -0.77 -3.86; Rh 0.00 1.56 -3.86; Rh -4.04 0.79 -1.66; Rh 4.04 0.79 -1.66; Rh 0.00 -4.65 0.54; Rh -4.03 -2.32 0.54; Rh 4.03 -2.32 0.54; Rh 0.00 -3.09 -3.83; Rh -1.34 -3.87 2.73; Rh 1.34 -3.87 2.73; Rh -2.68 1.56 -3.83; Rh -4.03 0.79 2.73; Rh 2.68 1.56 -3.84; Rh 4.03 0.79 2.73; Rh -1.34 -0.77 4.91; Rh 1.34 -0.77 4.91; Rh 0.00 1.56 4.91; Rh -5.38 0.01 0.53; Rh 5.38 0.01 0.53; Rh -2.68 -3.09 -3.85; Rh 2.69 -3.09 -3.85; Rh -4.03 -0.77 -3.85; Rh 4.03 -0.77 -3.85; Rh 0.00 -3.10 4.92; Rh -2.69 1.56 4.92; Rh 2.69 1.56 4.92; Rh -5.37 -1.54 -1.66; Rh 5.37 -1.54 -1.66; Rh 0.00 0.01 -6.05; Rh -5.37 -1.55 2.73; Rh 5.37 -1.55 2.73; Rh -2.68 -3.10 4.92; Rh 2.69 -3.10 4.92; Rh -4.03 -0.77 4.92; Rh 4.03 -0.77 4.92; Rh -1.34 -2.32 -6.05; Rh 1.35 -2.32 -6.05; Rh -2.69 0.01 -6.05; Rh 2.69 0.01 -6.05; Rh -1.34 2.34 -6.05; Rh 1.35 2.34 -6.05; Rh -6.72 0.78 -1.66; Rh 6.72 0.77 -1.66; Rh 0.00 0.01 7.11; Rh -1.34 -2.32 7.11; Rh 1.35 -2.32 7.12; Rh -2.68 0.01 7.11; Rh 2.69 0.01 7.11; Rh -1.34 2.33 7.12; Rh 1.34 2.33 7.11; Rh 0.00 -4.64 -6.04; Rh -4.03 -2.32 -6.04; Rh 4.04 -2.32 -6.04; Rh -6.72 -0.77 -3.85; Rh 6.72 -0.77 -3.85; Rh -5.37 0.01 -6.05; Rh 5.38 0.01 -6.05; Rh -6.72 -0.77 4.92; Rh 6.72 -0.77 4.92; Rh 0.00 -1.54 -8.25; Rh -1.34 0.78 -8.25; Rh 1.35 0.78 -8.25; Rh 0.00 -4.64 7.10; Rh -4.03 -2.32 7.10; Rh 4.04 -2.32 7.10; Rh -2.68 -1.54 -8.25; Rh 2.69 -1.54 -8.25; Rh 0.00 3.11 -8.25; Rh -5.37 0.01 7.11; Rh 5.38 0.01 7.11; Rh -1.34 -3.87 -8.24; Rh 1.35 -3.87 -8.24; Rh -4.03 0.78 -8.24; Rh 4.03 0.78 -8.24; Rh 0.00 -1.54 9.31; Rh -1.34 0.78 9.31; Rh 1.35 0.78 9.31; Rh -2.68 -1.54 9.31; Rh 2.69 -1.54 9.31; Rh 0.00 3.11 9.31; Rh -5.37 -1.54 -8.24; Rh 5.38 -1.54 -8.24; Rh -1.34 -3.87 9.31; Rh 1.35 -3.87 9.31; Rh -4.03 0.78 9.31; Rh 4.03 0.78 9.31; Rh -1.34 -0.77 -10.44; Rh 1.35 -0.77 -10.44; Rh 0.00 1.56 -10.44; Rh -5.37 -1.54 9.31; Rh 5.38 -1.54 9.31; Rh 0.00 -3.09 -10.43; Rh -2.68 1.56 -10.43; Rh 2.69 1.56 -10.43; Rh -2.68 -3.09 -10.43; Rh -4.03 -0.77 -10.43; Rh 2.69 -3.09 -10.43; Rh 4.04 -0.77 -10.43; Rh -1.34 -0.77 11.50; Rh 1.35 -0.77 11.50; Rh 0.00 1.56 11.50; Rh 0.00 -3.09 11.50; Rh -2.68 1.56 11.50; Rh 2.69 1.56 11.50; Rh -2.68 -3.09 11.50; Rh -4.03 -0.77 11.50; Rh 2.69 -3.09 11.50; Rh 4.04 -0.77 11.50; Rh -6.71 -0.77 -10.43; Rh 6.72 -0.77 -10.43; Rh 0.01 0.01 -12.64; Rh -1.34 -2.32 -12.64; Rh -2.68 0.01 -12.64; Rh 1.35 -2.32 -12.64; Rh -1.34 2.34 -12.64; Rh 2.69 0.01 -12.64; Rh 1.35 2.34 -12.64; Rh -6.71 -0.77 11.50; Rh 6.72 -0.77 11.50; Rh -4.02 -2.32 -12.64; Rh 0.01 -4.64 -12.64; Rh 4.04 -2.32 -12.64; Rh -5.37 0.01 -12.64; Rh 5.38 0.01 -12.64"}, "run_times": ["relaxations with the learned potential PET-MAD, which propose the guest's sites, 3 runs (108 to 144 atoms): 100 to 135 s each on 16 vCPUs (AMD EPYC, Intel Xeon).", "r²SCAN relaxation, 3 runs (108 to 109 atoms): 225 to 236 s each on 8 vCPUs (AMD EPYC, Intel Xeon).", "r²SCAN single point, with a search for lower electronic states, in the DFT code, 2 runs (108 to 109 atoms): 41 to 44 s each on one H100.", "r²SCAN single point, with a search for lower electronic states, in the DFT code, 10 runs (108 to 145 atoms): 43 to 242 s each on one H200.", "PBEsol stresses of the perfect crystal, for its lattice, in the DFT code (1 atoms): 6 s on 16 vCPUs (AMD EPYC).", "PBEsol single point, with a search for lower electronic states, in the DFT code, 7 runs (108 to 145 atoms): 21 to 57 s each on one H200.", "RPBE stresses of the perfect crystal, for its lattice, in the DFT code (1 atoms): 5 s on 16 vCPUs (AMD EPYC).", "RPBE single point, with a search for lower electronic states, in the DFT code (108 atoms): 32 s on one H100.", "RPBE single point, with a search for lower electronic states, in the DFT code, 6 runs (108 to 145 atoms): 23 to 75 s each on one H200.", "r²SCAN relaxation, 10 runs (144 to 145 atoms): 247 to 688 s each on 16 vCPUs (AMD EPYC).", "r²SCAN single point, with a search for lower electronic states, in the DFT code (144 atoms): 1,854 s on 16 vCPUs (AMD EPYC).", "r²SCAN relaxation, 5 runs (144 to 145 atoms): 43 to 58 s each on one H200."]}